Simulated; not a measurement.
{"formula": "CsAt", "space_group": "Pm-3m", "property": "orbital make-up of the electronic states", "method": {"name": "r²SCAN+rVV10, with Löwdin's projections of the states", "program": "our DFT code", "known_error": "In our tests on 61 crystals, our DFT code and VASP agreed within 0.05 eV on a centre and 1 point on a share nine times in ten, but another choice of orbitals often changes a share by 10 to 60% of itself, and typically moves a centre by 0.1 eV, or by 0.3 for an early metal's d and 0.7 for a metal's p."}, "notes": ["Our DFT code projects the states on free atoms' orbitals, made orthogonal by Löwdin's method, and our own script averages over energy, so counts and shares are approximate.", "A shell's centre is the mean energy of the middle 80% of its filled states, over all its element's atoms, and its marks are the means around their 10% and 90% points. Its count includes its share of the bonds, so a formally empty shell has one too.", "Energies are from the valence-band top, and states are counted down to −17 eV. A shell may have gaps between its marks, so its centre is a mean and needn't be a level. Weight in a distant band can pull a mark far out, and the centre too.", "The shares of the highest filled and the lowest empty state are means over any states that are degenerate with them. Those within 0.3 eV can differ, since a flatter band nearby can outweigh that state.", "The empty d shell of Cs isn't projected on, so the other atoms' shares take in part of that weight.", "These states are calculated without spin–orbit coupling, which would split At 6p and Cs 5p.", "The remaining notes are on the crystal's structure and ground state.", "Nearly all the compounds of At from which the hull is built are copies of like elements' compounds, so a missing competing phase is likelier than usual.", "Spin–orbit coupling, left out unless a result names it, is strong in At. In our r²SCAN tests it raised four astatides' formation energies by 0.2 eV per At atom, lowered KAtF₄'s by as much, and narrowed the astatides' gaps by up to 0.9 eV.", "The gap in r²SCAN+rVV10 is typically 20 to 30% too narrow, by our tests.", "With spin–orbit coupling a gap in r²SCAN+rVV10 is usually too narrow, so it needn't be nearer the real one than the gap without."], "caution": "Some of these results are doubtful; see the notes after them.", "values": {"filled_shells": {"Cs 5p": {"electrons_per_atom": 6.0, "centre_eV": -7.77, "lower_mark_eV": -7.9, "upper_mark_eV": -7.6}, "At 6p": {"electrons_per_atom": 5.7, "centre_eV": -0.78, "lower_mark_eV": -1.3, "upper_mark_eV": -0.2}}, "shares_within_0.3_eV_of_the_valence_band_top_percent": {"At 6p": 98, "the rest": 2}, "shares_within_0.3_eV_of_the_conduction_band_bottom_percent": {"At 6p": 3, "the rest": 97}, "shares_of_the_highest_filled_state_percent": {"At 6p": 100}, "shares_of_the_lowest_empty_state_percent": {"the rest": 100}}, "structure": {"cell": {"a": 4.64}, "sites": [["Cs", "1a", 0, 0, 0], ["At", "1b", 0.5, 0.5, 0.5]], "relaxed_in": "r²SCAN+rVV10", "starting_structure": "a guess, made by putting other elements into another crystal's structure, with its cell estimated from like compounds, by learned potentials and a fit to DFT's volumes"}, "ground_state": {"method": "r²SCAN+rVV10", "program": "our DFT code", "energy_above_hull_meV_per_atom": 0, "magnetic_order": "none"}, "notes_on_the_results": {"notes": ["The highest energy at which Cs 5p holds most of the states is −7.54 eV, and the next band begins 5.75 eV above that.", "The rest of the states lies in shells that aren't named, such as most elements' outer s, or in no orbital, as between the atoms. At the conduction-band bottom it is so large that the named shells are a poor description. Most metals' empty p shells aren't projected on, so their neighbours' counts and shares take in part of that weight."]}, "run_times": {"this_property": ["Our DFT code, r²SCAN+rVV10 single point with density of states (2 atoms, 6×6×6 k-mesh, 12×12×12 k-mesh for the density of states): 11 s on 4 vCPUs (Intel Xeon)."]}}